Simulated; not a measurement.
{"property": "ideal compressive strength", "host": "BAs", "host_structure": "zinc-blende", "load": "compression along [1 0 0]", "series": ["Ideal strengths of zinc-blende BAs", "The ideal strength of zinc-blende crystals in compression along [1 0 0]"], "definition": "The crystal is shortened along [1 0 0], which is z, with its atoms and the other five stresses relaxed. The stress and strain along z count as positive in compression. The x axis is along [0 1 0]. The ideal strength is the first peak of the true stress against the engineering strain, along a path that keeps the cell's periodicity and the symmetry that the load leaves. It is an upper bound for a crystal with no defects, and real ones usually fail far below it.", "method": "r²SCAN, PBEsol and RPBE each relaxed the crystal and followed its own path, in VASP 6.6.1 (a patched build), in a cell of 2 atoms with 10,648 k-points and Gaussian smearing of 0.1 eV. All values are from plane waves to 600 eV and the PAW datasets B_GW and As_d. Stresses were corrected for the basis's Pulay stress. An optimiser of ours relaxed whatever the load's symmetry leaves free, until what was left should change the stress by about 1% or 0.02 GPa, though a point, even the peak, can be some 6% high where the crystal is about to give way. The highest point was then nudged, within that symmetry, and relaxed again more tightly. A fall of under 2% or 0.03 GPa isn't counted as a peak. The peak is the highest calculated point, so its strain can be off by half a step, and its stress can be about 2% low. HSE06 is a single point at r²SCAN's peak, on 216 k-points. Its stress is the slope of its energy along that path, with r²SCAN's change to the finer mesh added, so it only estimates its own peak. The runs had no spin, and at the highest stress a start from parallel moments found no lower state. r²SCAN's path was tested near its highest stress, and further back if it was unstable there. The test took the phonons by finite displacements (Phonopy), at the 16 wavevectors of a supercell of 32 atoms with 108 k-points, and long waves in every direction from the elastic constants under that stress. It misses instabilities at other wavevectors, and any that has healed by that strain. Wavevectors are in the conventional cell's reciprocal vectors. Gaps are those on the k-mesh. There is no spin–orbit coupling, zero-point motion or temperature.", "known_errors": "Values of this sort haven't been checked against measurements. In a sample of cases, a finer k-mesh with less smearing moved most peaks by under 1%, but several metals' by up to 7%. Where a curve pauses, the mesh can also decide whether that pause counts as the first peak, and so change the value severalfold. Single points in a second code, our DFT code, on the same structures gave most peak stresses within 2%, and all over 1 GPa within 6%. Where PBEsol's peak was estimated in the same way as HSE06's, as a test, it missed that functional's own by 1% at the median, but by over 10% in a few cases.", "peak_stress_GPa": {"r2SCAN": 35.0, "PBEsol": 29.2, "RPBE": 30.1, "HSE06": 34.4}, "agreement": "The methods span 5.8 GPa, or 18% of their mean size.", "strain_at_the_peak_percent": {"r2SCAN": 24.0, "PBEsol": 24.0, "RPBE": 24.0}, "how_the_path_ends": {"r2SCAN, PBEsol and RPBE": "The stress passes through a smooth peak."}, "earlier_instability": "In r²SCAN no tested phonon or long wave is clearly unstable at a strain of 20.0%, where the stress is 97% of its highest.", "peak_stress_over_modulus_under_this_load_r2SCAN": 0.133, "unstrained_crystal": {"space_group": "F-43m (216)", "conventional_cell_to_which_the_indices_refer": {"r2SCAN": {"a_ang": 4.786}, "PBEsol": {"a_ang": 4.767}, "RPBE": {"a_ang": 4.839}}, "modulus_under_this_load_from_the_elastic_constants_r2SCAN_GPa": 263, "the_same_from_a_parabola_through_the_path's_first_three_points_r2SCAN_GPa": 263, "structure_r2SCAN": {"cell_ang": [[2.393, 2.393, 0.0], [0.0, 2.393, 2.393], [2.393, 0.0, 2.393]], "atoms_ang": ["B 0.000 0.000 0.000", "As 1.196 1.196 1.196"]}}, "path_r2SCAN": {"columns": ["strain_percent", "stress_GPa", "energy_meV_per_atom", "volume_change_percent", "strain_along_x_percent", "strain_along_y_percent", "the_B–As_bond_that_stretches_most_ang", "gap_eV"], "rows": ["0.0 | 0.0 | 0.0 | 0.0 | 0.0 | 0.0 | 2.072 | 1.37", "0.8 | 2.1 | 0.7 | -0.5 | 0.2 | 0.2 | 2.069 | 1.21", "2.0 | 5.24 | 4.5 | -1.2 | 0.4 | 0.4 | 2.064 | 0.97", "4.0 | 10.4 | 18.0 | -2.4 | 0.9 | 0.9 | 2.057 | 0.56", "6.0 | 15.3 | 40.5 | -3.4 | 1.4 | 1.4 | 2.051 | 0.15", "8.0 | 19.9 | 71.7 | -4.4 | 2.0 | 2.0 | 2.047 | 0.0", "10.0 | 23.8 | 110.9 | -5.2 | 2.6 | 2.6 | 2.043 | 0.0", "12.0 | 27.0 | 157.0 | -5.9 | 3.4 | 3.4 | 2.042 | 0.0", "14.0 | 29.5 | 209.3 | -6.6 | 4.2 | 4.2 | 2.042 | 0.0", "16.0 | 31.5 | 266.5 | -7.2 | 5.1 | 5.1 | 2.043 | 0.0", "18.0 | 33.0 | 328.1 | -7.8 | 6.0 | 6.0 | 2.045 | 0.0", "20.0 | 33.9 | 393.0 | -8.4 | 7.0 | 7.0 | 2.048 | 0.0", "22.0 | 34.7 | 460.9 | -8.9 | 8.1 | 8.1 | 2.053 | 0.0", "24.0 | 35.0 | 531.3 | -9.5 | 9.1 | 9.1 | 2.058 | 0.0", "26.0 | 34.8 | 603.2 | -10.0 | 10.3 | 10.3 | 2.065 | 0.0", "28.0 | 34.7 | 676.4 | -10.6 | 11.5 | 11.5 | 2.073 | 0.0", "30.0 | 33.4 | 749.4 | -11.1 | 12.7 | 12.7 | 2.083 | 0.0"]}, "tests_of_stability_r2SCAN": {"columns": ["strain_percent", "lowest_phonon", "stiffness_of_the_softest_long_wave_GPa"], "rows": ["20.0 | 4.23 THz at q = (0.5, 0, -0.5) | 25.8"]}, "path_PBEsol_strain_percent_and_stress_GPa": "0.0 -0.01; 0.8 1.98; 2.0 4.94; 4.0 9.71; 6.0 14.3; 8.0 18.2; 10.0 21.3; 12.0 24.0; 14.0 25.8; 16.0 27.2; 18.0 28.2; 20.0 28.8; 22.0 29.1; 24.0 29.2; 26.0 28.9; 28.0 28.5", "path_RPBE_strain_percent_and_stress_GPa": "0.0 0.01; 0.8 1.89; 2.0 4.72; 4.0 9.32; 6.0 13.8; 8.0 17.9; 10.0 21.4; 12.0 24.2; 14.0 26.3; 16.0 27.9; 18.0 29.0; 20.0 29.6; 22.0 30.0; 24.0 30.1; 26.0 29.7; 28.0 29.4", "at_the_highest_stress_r2SCAN": {"space_group": "I-4m2 (119)", "stresses_xx_yy_zz_yz_xz_xy_GPa_tension_positive": [-0.01, -0.01, -35.0, 0.0, 0.0, 0.0], "bonds_in_the_cell_with_their_lengths_unstrained_and_here_ang": ["4 B–As: 2.07 to 2.06"], "structure": {"cell_ang": [[2.611, 2.611, 0.0], [0.0, 2.611, 1.819], [2.611, 0.0, 1.819]], "atoms_ang": ["B 0.000 0.000 0.000", "As 1.306 1.306 0.909"]}}, "gaps_there_on_HSE06's_mesh_eV": {"HSE06": 0.0, "r2SCAN": 0.0}, "run_times": ["r²SCAN relaxation of the crystal, in VASP (2 atoms): 215 s on 16 vCPUs (AMD EPYC).", "r²SCAN relaxations along the path, in VASP (2 atoms): 724 s on 16 vCPUs (AMD EPYC).", "r²SCAN single point at the peak, and a trial of moments, in VASP (2 atoms): 49 s on 16 vCPUs (AMD EPYC).", "HSE06 single point at the peak, in VASP (2 atoms): 163 s on 32 vCPUs (AMD EPYC).", "r²SCAN single point at the peak, in VASP (2 atoms): 11 s on 16 vCPUs (AMD EPYC).", "r²SCAN phonons and stiffness of the unstrained crystal, in VASP (32 atoms): 1,911 s on 32 vCPUs (AMD EPYC).", "r²SCAN phonons and stiffness of the strained crystal, in VASP (32 atoms): 1,755 s on 32 vCPUs (AMD EPYC).", "PBEsol relaxation of the crystal, in VASP (2 atoms): 19 s on 16 vCPUs (Intel Xeon).", "PBEsol relaxations along the path, in VASP (2 atoms): 301 s on 16 vCPUs (AMD EPYC).", "RPBE relaxation of the crystal, in VASP (2 atoms): 25 s on 16 vCPUs (AMD EPYC).", "RPBE relaxations along the path, in VASP (2 atoms): 249 s on 16 vCPUs (AMD EPYC)."]}